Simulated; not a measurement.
{"material": "F-43m AlAs(100) on F-43m InAs(110)", "family": "junctions of semiconductors and insulators", "design": {"substrate": "InAs", "film": "AlAs", "fit": 1}, "method": "One abrupt interface between two stoichiometric slabs in vacuum, at 0 K, with the film strained to the substrate. Indices are on the axes of each space group's standard setting. Each crystal was relaxed beforehand in r²SCAN+rVV10 in VASP. The learned potential PET-MAD ranked its faces and endings, and with D3 chose the arrangement, and but for magnetic metals and some other magnets set the film's thinning and inner displacements and each slab's far face, which DFT holds as they are. r²SCAN+rVV10 in our DFT code (PAW, 480 eV, dipole correction) relaxed up to 6 Å on each side of the interface, and the same atoms of each slab alone, for up to three pairs of endings. The values are those of the pair with the highest work of separation less the cost of its two cuts, which is the potential's less what the bare slabs gain in DFT. Band edges are those of the unstrained bulk crystals in HSE06, plus any spin–orbit shift from r²SCAN in VASP, lined up by the atoms' potentials in each slab's middle, and followed to the interface along any field there.", "check_against_measurements": {"summary": "The valence offsets were compared with published measurements on 103 pairs, whatever face was measured, and the conduction offsets on 40, many of them derived from measured gaps. They were 0.91 and 0.93 eV off (root mean square). Half of the valence offsets were within 0.38 eV, but 19 missed by over 1 eV, and the worst by 3.9 eV. Sorted afterwards, those with a face that is said to be made neutral by a partly filled plane, or with a warning of a field, did no better than predicting no change, and those with a gap of over 6 eV were about 1.2 eV off. The work and the dipole are unchecked. About a fifth of the library was added after this comparison: most of its magnets, ordered alloys and semimetals, every crystal of over 24 atoms, and those with Pr, Nd or a noble gas.", "properties": {"valence offset": {"bar": "missed, with a mean error in a change of 0.92 eV, against a bar of 0.35 and 1.76 for predicting no change", "least_change_taken_as_resolved": "0.95 eV"}, "conduction offset": {"bar": "missed, with a mean error in a change of 0.70 eV, against a bar of 0.35 and 1.42 for predicting no change", "least_change_taken_as_resolved": "0.95 eV"}}}, "known_limit": "Our DFT code often warns that a k-mesh, which is shifted off Γ, lacks the crystal's symmetry. For 107 bulk crystals with that warning, the HSE06 gaps were within 0.1 eV of VASP's. Its effect on the slabs is untested.", "warnings": ["Nothing tests how far the two crystals would react in time, or whether this interface could be grown. Other faces, endings or oxygen contents can give very different values."], "caution": "Some of these results are doubtful; see the notes after them.", "substrate": {"formula": "InAs", "space_group": "F-43m", "lattice_lengths_A": [6.088, 6.088, 6.088], "face": "(110)", "cells_in_the_ending": 1, "outer_planes_before_relaxing": "InAs, InAs at 2.2 Å", "on_the_relaxed_bare_face": "each element's outermost atom lies at a depth of 0.0 Å for As and 0.7 Å for In", "hse06_gap_eV": 0.29, "r2scan_rvv10_gap_without_spin_orbit_coupling_eV": 0.12, "spin_orbit_coupling_included": true, "bare_ionisation_energy_eV": 5.13, "bare_electron_affinity_eV": 4.84}, "film": {"formula": "AlAs", "space_group": "F-43m", "lattice_lengths_A": [5.667, 5.667, 5.667], "face": "(100)", "cells_in_the_ending": 2, "outer_planes_before_relaxing": "As, Al₂ at 1.4 Å, As₂ at 2.8 Å", "on_the_relaxed_bare_face": "each element's outermost atom lies at a depth of 0.0 Å for As and 1.8 Å for Al", "note": "The lattice lengths are the unstrained crystal's, and the bare levels the strained film's.", "hse06_gap_eV": 1.98, "r2scan_rvv10_gap_without_spin_orbit_coupling_eV": 1.76, "spin_orbit_coupling_included": true, "bare_ionisation_energy_eV": 6.63, "bare_electron_affinity_eV": 4.65}, "fit": "10 cells of AlAs(100) on 6 of InAs(110), with [02-1] along [001], in 157.2 Å² and 272 atoms; the film is strained by +1.9% and −3.9% in the plane and +1.0% along its normal", "values": {"valence_offset_eV": -0.64, "conduction_offset_eV": 1.05, "work_of_separation_J_per_m2": 1.02, "shortest_distance_across_A": 2.43, "interface_dipole_eV": 0.87, "alignment": "straddling (type I), with the lower conduction edge in InAs and the higher valence edge in InAs"}, "standard_errors": {"work_of_separation_J_per_m2": 0.16, "valence_offset_eV": 0.15, "conduction_offset_eV": 0.15, "interface_dipole_eV": 0.39, "shortest_distance_across_A": 0.01}, "definitions": {"valence_offset_eV": "The film's valence edge less the substrate's.", "conduction_offset_eV": "The film's conduction edge less the substrate's.", "work_of_separation_J_per_m2": "The energy to part the interface into two relaxed slabs, with the film still strained.", "shortest_distance_across_A": "The shortest distance between an atom of the substrate and one of the film.", "interface_dipole_eV": "How far joining raises the film's levels against the substrate's, from where a common vacuum level puts them.", "standard_errors": "Rough allowances for tied endings, a field in a slab, charge in r²SCAN's bands or a semimetal's gap on the k-mesh. They aren't statistical, and leave out the method's own error."}, "search": ["the learned potential PET-MAD, with D3's dispersion, relaxed 32 placings of 2 pairs of endings, and has a work of separation of 0.95 J/m² for this one", "InAs ends, before relaxing and in one cell of its face, in InAs, InAs at 2.2 Å", "AlAs(100) is made neutral by a partly filled outer plane, and ends, before relaxing and in 2 cells of its face, in As, Al₂ at 1.4 Å, As₂ at 2.8 Å"], "other_endings": ["in the same DFT with AlAs ending in Al, As₂ at 1.4 Å, Al₂ at 2.8 Å, which ranks 0.03 J/m² behind: valence offset −0.33 eV, conduction offset +1.36 eV, dipole +0.09 eV and work of separation 0.69 J/m², with a bare ionisation energy of 5.56 eV for AlAs and Al–As nearest across (its joined cell's furthest atom, of In, moved 1.82 Å; less sure, for a rearranged joined cell and a rearranged bare slab)", "another pair of endings ties with the first, in this ranking or in the potential's alone, so its values could have come first"], "bonding": "shortest distance across 2.43 Å (As–As, the film's atom first); contacts within 1.17 times their covalent radii and 0.7 Å of both atoms' shortest: As–As 1.9 per nm² at 2.43–2.44 Å, Al–As 2.5 per nm² at 2.51–2.75 Å, As–In 2.5 per nm² at 2.58–2.93 Å, Al–In 1.9 per nm² at 2.63–2.83 Å", "structure": {"cell_A": [[0.0, 12.175, 0.0], [-12.914, 0.0, 0.0], [0.0, 0.0, 57.6]], "symbols": "In As In As In As In As In As In As In As In As In As In As In As In As In As In As In As In As In As In As In As In As In As In As In As In As In As In As In As In As In As In As In As In As In As In As In As In As In As In As In As In As In As In As In As In As In As In As In As In As In As In As In As In As In As In As In As In As In As In As In As In As In As In As In As In As In As In As As Al Al As As Al Al As As Al Al As As Al Al As As Al Al As As Al Al As As Al Al As As Al Al As As Al Al As As Al Al As As Al Al As As Al Al As As Al Al As As Al Al As As Al Al As As Al Al As As Al Al As As Al Al As As Al Al As As Al Al As As Al Al As As Al Al As As Al Al As As Al Al As As Al Al As As Al Al As As Al Al As As Al Al As As Al Al As As Al Al As As Al Al As As Al Al As As Al Al As As Al Al As As Al Al As", "substrate_atoms": 132, "positions_from_the_learned_potential_A": [[-8.61, 0.43, 7.9], [-6.45, 1.72, 7.17], [-6.45, 3.03, 9.48], [-8.6, 4.55, 9.61], [-8.61, 0.02, 11.76], [-6.45, 1.55, 11.7], [-6.46, 3.04, 13.88], [-8.61, 4.57, 13.88], [-4.3, 6.09, 16.03], [-6.46, 1.52, 16.03], [-6.46, 3.04, 18.18], [-4.3, 4.57, 18.18], [-8.61, 0.0, 20.33], [-6.46, 1.52, 20.33], [-6.46, 3.04, 22.48], [-8.61, 4.57, 22.48], [-8.65, 0.01, 24.62], [-6.46, 1.49, 24.58], [-6.28, 2.86, 26.79], [-8.53, 4.28, 26.51], [-8.59, 12.17, 29.12], [-6.14, 0.96, 28.65], [-8.61, 6.52, 7.9], [-6.45, 7.81, 7.17], [-6.45, 9.12, 9.48], [-8.6, 10.64, 9.61], [-8.61, 6.11, 11.76], [-6.45, 7.64, 11.7], [-6.46, 9.13, 13.88], [-8.61, 10.65, 13.88], [-4.3, 12.18, 16.03], [-6.46, 7.61, 16.03], [-6.46, 9.13, 18.18], [-4.3, 10.65, 18.18], [-8.61, 6.09, 20.33], [-6.46, 7.61, 20.33], [-6.46, 9.13, 22.48], [-8.61, 10.65, 22.48], [-8.59, 6.12, 24.57], [-6.45, 7.62, 24.72], [-6.56, 9.2, 26.85], [-8.67, 10.77, 26.86], [-8.87, 5.88, 28.4], [-6.02, 8.33, 29.35], [-4.3, 0.43, 7.9], [-2.15, 1.72, 7.17], [-2.14, 3.03, 9.48], [-4.3, 4.55, 9.61], [-4.3, 0.02, 11.76], [-2.15, 1.55, 11.7], [-2.15, 3.04, 13.88], [-4.3, 4.57, 13.88], [-0.0, 6.09, 16.03], [-2.15, 1.52, 16.03], [-2.15, 3.04, 18.18], [-0.0, 4.57, 18.18], [-4.3, 0.0, 20.33], [-2.15, 1.52, 20.33], [-2.15, 3.04, 22.48], [-4.3, 4.57, 22.48], [-4.26, 0.1, 24.51], [-2.16, 1.63, 24.77], [-2.17, 3.12, 27.05], [-4.34, 4.65, 27.03], [-3.72, 11.79, 28.48], [-2.15, 1.51, 29.31], [-4.3, 6.52, 7.9], [-2.15, 7.81, 7.17], [-2.14, 9.12, 9.48], [-4.3, 10.64, 9.61], [-4.3, 6.11, 11.76], [-2.15, 7.64, 11.7], [-2.15, 9.13, 13.88], [-4.3, 10.65, 13.88], [-0.0, 12.18, 16.03], [-2.15, 7.61, 16.03], [-2.15, 9.13, 18.18], [-0.0, 10.65, 18.18], [-4.3, 6.09, 20.33], [-2.15, 7.61, 20.33], [-2.15, 9.13, 22.48], [-4.3, 10.65, 22.48], [-4.32, 6.03, 24.71], [-2.11, 7.49, 24.51], [-2.05, 9.12, 26.49], [-4.29, 10.45, 26.4], [-4.23, 6.22, 29.21], [-2.15, 7.76, 28.73], [-12.91, 0.43, 7.9], [-10.76, 1.72, 7.17], [-10.75, 3.03, 9.48], [-12.91, 4.55, 9.61], [-12.91, 0.02, 11.76], [-10.76, 1.55, 11.7], [-10.76, 3.04, 13.88], [0.0, 4.57, 13.88], [-8.61, 6.09, 16.03], [-10.76, 1.52, 16.03], [-10.76, 3.04, 18.18], [-8.61, 4.57, 18.18], [0.0, 0.0, 20.33], [-10.76, 1.52, 20.33], [-10.76, 3.04, 22.48], [0.0, 4.57, 22.48], [-0.04, 0.05, 24.59], [-10.79, 1.53, 24.67], [-10.86, 3.03, 26.85], [-0.01, 4.65, 26.73], [-12.71, 0.26, 28.92], [-10.63, 1.97, 29.27], [-12.91, 6.52, 7.9], [-10.76, 7.81, 7.17], [-10.75, 9.12, 9.48], [-12.91, 10.64, 9.61], [-12.91, 6.11, 11.76], [-10.76, 7.64, 11.7], [-10.76, 9.13, 13.88], [0.0, 10.65, 13.88], [-8.61, 12.18, 16.03], [-10.76, 7.61, 16.03], [-10.76, 9.13, 18.18], [-8.61, 10.65, 18.18], [0.0, 6.09, 20.33], [-10.76, 7.61, 20.33], [-10.76, 9.13, 22.48], [0.0, 10.65, 22.48], [-12.84, 6.08, 24.57], [-10.74, 7.65, 24.71], [-10.79, 9.24, 26.85], [-0.02, 10.79, 26.79], [-12.9, 6.18, 28.89], [-10.71, 7.6, 29.07], [-2.99, 3.17, 50.43], [-2.46, 4.52, 48.61], [-3.43, 1.78, 48.62], [-1.65, 0.71, 47.29], [-5.53, 1.92, 47.32], [-0.98, 2.54, 45.82], [-4.9, 3.75, 45.83], [-2.94, 3.14, 44.44], [-4.23, 11.67, 44.44], [-7.46, 2.54, 42.97], [-3.59, 1.32, 42.97], [-1.65, 0.71, 41.58], [-5.53, 1.93, 41.58], [-1.01, 2.54, 40.11], [-4.88, 3.75, 40.11], [-2.94, 3.14, 38.71], [-4.23, 11.67, 38.71], [-7.46, 2.54, 37.24], [-3.59, 1.32, 37.24], [-1.69, 0.76, 35.86], [-5.56, 1.81, 35.85], [-6.21, 0.04, 34.26], [-2.58, 11.17, 34.47], [-2.99, 3.21, 33.05], [-4.32, 11.66, 32.68], [-7.11, 2.37, 31.99], [-3.72, 1.59, 31.38], [-5.6, 2.7, 30.22], [-10.74, 5.61, 50.43], [-10.21, 6.96, 48.61], [-11.18, 4.21, 48.62], [-9.4, 3.15, 47.29], [-0.36, 4.36, 47.32], [-8.73, 4.97, 45.82], [-12.65, 6.19, 45.83], [-10.69, 5.58, 44.44], [-11.98, 1.93, 44.44], [-2.3, 4.97, 42.97], [-11.34, 3.75, 42.97], [-9.4, 3.14, 41.58], [-0.36, 4.36, 41.58], [-8.75, 4.97, 40.11], [-12.63, 6.19, 40.11], [-10.69, 5.58, 38.71], [-11.98, 1.93, 38.71], [-2.3, 4.97, 37.24], [-11.34, 3.75, 37.24], [-9.39, 3.2, 35.86], [-0.33, 4.41, 35.79], [-1.04, 2.57, 34.39], [-10.06, 1.37, 34.45], [-10.63, 5.44, 32.65], [-11.98, 1.96, 33.02], [-2.51, 5.14, 31.61], [-11.58, 3.53, 31.19], [-0.78, 4.16, 30.24], [-0.41, 10.48, 50.43], [-12.79, 11.83, 48.61], [-0.85, 9.08, 48.62], [-11.99, 8.02, 47.29], [-2.94, 9.23, 47.32], [-11.31, 9.84, 45.82], [-2.32, 11.06, 45.83], [-0.36, 10.45, 44.44], [-1.65, 6.8, 44.44], [-4.88, 9.84, 42.97], [-1.01, 8.62, 42.97], [-11.98, 8.01, 41.58], [-2.94, 9.23, 41.58], [-11.34, 9.84, 40.11], [-2.3, 11.06, 40.11], [-0.36, 10.45, 38.71], [-1.65, 6.8, 38.71], [-4.88, 9.84, 37.24], [-1.01, 8.62, 37.24], [-11.98, 7.9, 35.84], [-2.97, 9.27, 35.91], [-3.42, 7.45, 34.39], [-12.55, 6.16, 34.19], [-0.5, 10.49, 33.53], [-1.53, 7.01, 32.83], [-4.75, 9.49, 31.33], [-0.76, 9.14, 31.6], [-2.62, 9.69, 30.14], [-8.16, 0.74, 50.43], [-7.62, 2.09, 48.61], [-8.59, 11.52, 48.62], [-6.82, 10.45, 47.29], [-10.69, 11.67, 47.32], [-6.15, 0.1, 45.82], [-10.07, 1.32, 45.83], [-8.11, 0.71, 44.44], [-9.4, 9.23, 44.44], [-12.63, 0.1, 42.97], [-8.75, 11.06, 42.97], [-6.82, 10.45, 41.58], [-10.69, 11.67, 41.58], [-6.17, 0.1, 40.11], [-10.05, 1.32, 40.11], [-8.11, 0.71, 38.71], [-9.4, 9.23, 38.71], [-12.63, 0.1, 37.24], [-8.75, 11.06, 37.24], [-6.81, 10.43, 35.81], [-10.67, 11.67, 35.87], [-11.28, 9.77, 34.51], [-7.4, 8.59, 34.35], [-8.31, 0.57, 32.95], [-9.39, 9.17, 32.97], [-12.36, 11.99, 32.09], [-9.34, 11.02, 31.38], [-11.7, 10.42, 30.41], [-5.58, 8.04, 50.43], [-5.04, 9.39, 48.61], [-6.01, 6.65, 48.62], [-4.24, 5.58, 47.29], [-8.11, 6.8, 47.32], [-3.57, 7.41, 45.82], [-7.49, 8.62, 45.83], [-5.53, 8.01, 44.44], [-6.82, 4.36, 44.44], [-10.05, 7.41, 42.97], [-6.17, 6.19, 42.97], [-4.23, 5.58, 41.58], [-8.11, 6.8, 41.58], [-3.59, 7.41, 40.11], [-7.46, 8.62, 40.11], [-5.53, 8.01, 38.71], [-6.82, 4.36, 38.71], [-10.05, 7.41, 37.24], [-6.17, 6.19, 37.24], [-4.18, 5.63, 35.87], [-8.13, 6.8, 35.83], [-8.82, 5.01, 34.34], [-4.83, 3.71, 34.57], [-5.4, 7.91, 33.04], [-6.75, 4.35, 33.23], [-9.71, 7.36, 31.38], [-5.57, 5.84, 31.71], [-7.49, 6.69, 30.44]], "relaxed_positions_A": [[-8.61, 0.43, 7.9], [-6.45, 1.72, 7.17], [-6.45, 3.03, 9.48], [-8.6, 4.55, 9.61], [-8.61, 0.02, 11.76], [-6.45, 1.55, 11.7], [-6.46, 3.04, 13.88], [-8.61, 4.57, 13.88], [-4.3, 6.09, 16.03], [-6.46, 1.52, 16.03], [-6.46, 3.04, 18.18], [-4.3, 4.57, 18.18], [-8.61, 0.0, 20.33], [-6.46, 1.52, 20.33], [-6.46, 3.04, 22.48], [-8.61, 4.57, 22.48], [-8.66, 0.01, 24.62], [-6.48, 1.5, 24.58], [-6.41, 2.92, 26.78], [-8.56, 4.45, 26.81], [-8.63, 12.15, 29.03], [-6.18, 1.0, 28.64], [-8.61, 6.52, 7.9], [-6.45, 7.81, 7.17], [-6.45, 9.12, 9.48], [-8.6, 10.64, 9.61], [-8.61, 6.11, 11.76], [-6.45, 7.64, 11.7], [-6.46, 9.13, 13.88], [-8.61, 10.65, 13.88], [-4.3, 12.18, 16.03], [-6.46, 7.61, 16.03], [-6.46, 9.13, 18.18], [-4.3, 10.65, 18.18], [-8.61, 6.09, 20.33], [-6.46, 7.61, 20.33], [-6.46, 9.13, 22.48], [-8.61, 10.65, 22.48], [-8.61, 6.05, 24.69], [-6.48, 7.59, 24.7], [-6.57, 9.18, 26.82], [-8.69, 10.72, 26.81], [-9.24, 5.06, 29.28], [-6.09, 8.48, 29.37], [-4.3, 0.43, 7.9], [-2.15, 1.72, 7.17], [-2.14, 3.03, 9.48], [-4.3, 4.55, 9.61], [-4.3, 0.02, 11.76], [-2.15, 1.55, 11.7], [-2.15, 3.04, 13.88], [-4.3, 4.57, 13.88], [0.0, 6.09, 16.03], [-2.15, 1.52, 16.03], [-2.15, 3.04, 18.18], [0.0, 4.57, 18.18], [-4.3, 0.0, 20.33], [-2.15, 1.52, 20.33], [-2.15, 3.04, 22.48], [-4.3, 4.57, 22.48], [-4.27, 0.11, 24.53], [-2.15, 1.65, 24.78], [-2.19, 3.17, 27.07], [-4.4, 4.66, 27.06], [-3.79, 11.83, 28.46], [-2.14, 1.48, 29.28], [-4.3, 6.52, 7.9], [-2.15, 7.81, 7.17], [-2.14, 9.12, 9.48], [-4.3, 10.64, 9.61], [-4.3, 6.11, 11.76], [-2.15, 7.64, 11.7], [-2.15, 9.13, 13.88], [-4.3, 10.65, 13.88], [0.0, 12.18, 16.03], [-2.15, 7.61, 16.03], [-2.15, 9.13, 18.18], [0.0, 10.65, 18.18], [-4.3, 6.09, 20.33], [-2.15, 7.61, 20.33], [-2.15, 9.13, 22.48], [-4.3, 10.65, 22.48], [-4.34, 6.01, 24.74], [-2.14, 7.45, 24.48], [-2.1, 9.05, 26.49], [-4.29, 10.45, 26.39], [-4.39, 6.21, 29.32], [-2.28, 7.73, 28.73], [-12.91, 0.43, 7.9], [-10.76, 1.72, 7.17], [-10.75, 3.03, 9.48], [-12.91, 4.55, 9.61], [-12.91, 0.02, 11.76], [-10.76, 1.55, 11.7], [-10.76, 3.04, 13.88], [0.0, 4.57, 13.88], [-8.61, 6.09, 16.03], [-10.76, 1.52, 16.03], [-10.76, 3.04, 18.18], [-8.61, 4.57, 18.18], [0.0, 0.0, 20.33], [-10.76, 1.52, 20.33], [-10.76, 3.04, 22.48], [0.0, 4.57, 22.48], [-0.05, 0.03, 24.62], [-10.81, 1.52, 24.63], [-10.79, 3.03, 26.79], [-0.0, 4.64, 26.77], [-12.74, 0.13, 28.8], [-10.71, 1.77, 29.12], [-12.91, 6.52, 7.9], [-10.76, 7.81, 7.17], [-10.75, 9.12, 9.48], [-12.91, 10.64, 9.61], [-12.91, 6.11, 11.76], [-10.76, 7.64, 11.7], [-10.76, 9.13, 13.88], [0.0, 10.65, 13.88], [-8.61, 12.18, 16.03], [-10.76, 7.61, 16.03], [-10.76, 9.13, 18.18], [-8.61, 10.65, 18.18], [0.0, 6.09, 20.33], [-10.76, 7.61, 20.33], [-10.76, 9.13, 22.48], [0.0, 10.65, 22.48], [-12.84, 6.05, 24.6], [-10.74, 7.63, 24.7], [-10.76, 9.09, 26.93], [-0.02, 10.64, 26.74], [-12.95, 6.29, 28.89], [-10.65, 7.45, 29.06], [-2.95, 3.31, 50.43], [-2.41, 4.67, 48.61], [-3.38, 1.92, 48.62], [-1.61, 0.86, 47.28], [-5.48, 2.07, 47.32], [-0.94, 2.68, 45.82], [-4.86, 3.9, 45.83], [-2.9, 3.29, 44.44], [-4.19, 11.81, 44.44], [-7.42, 2.68, 42.97], [-3.54, 1.46, 42.97], [-1.61, 0.85, 41.57], [-5.48, 2.07, 41.57], [-0.96, 2.68, 40.11], [-4.83, 3.9, 40.11], [-2.9, 3.29, 38.71], [-4.19, 11.81, 38.71], [-7.42, 2.68, 37.24], [-3.54, 1.46, 37.24], [-1.63, 0.92, 35.85], [-5.5, 1.96, 35.84], [-6.17, 0.19, 34.22], [-2.54, 11.32, 34.44], [-2.92, 3.3, 33.03], [-4.29, 11.78, 32.65], [-7.17, 2.59, 31.84], [-3.68, 1.69, 31.32], [-5.55, 2.8, 30.15], [-10.7, 5.75, 50.43], [-10.16, 7.1, 48.61], [-11.13, 4.35, 48.62], [-9.36, 3.29, 47.28], [-0.32, 4.5, 47.32], [-8.69, 5.12, 45.82], [-12.61, 6.33, 45.83], [-10.65, 5.72, 44.44], [-11.94, 2.07, 44.44], [-2.25, 5.11, 42.97], [-11.29, 3.9, 42.97], [-9.35, 3.29, 41.57], [-0.31, 4.5, 41.57], [-8.71, 5.11, 40.11], [-12.58, 6.33, 40.11], [-10.65, 5.72, 38.71], [-11.94, 2.07, 38.71], [-2.25, 5.11, 37.24], [-11.29, 3.9, 37.24], [-9.36, 3.32, 35.86], [-0.29, 4.53, 35.8], [-0.9, 2.68, 34.32], [-10.02, 1.5, 34.4], [-10.61, 5.63, 32.77], [-11.83, 2.17, 32.86], [-1.89, 5.09, 31.79], [-11.1, 3.77, 30.98], [-0.49, 4.11, 30.19], [-0.36, 10.62, 50.43], [-12.74, 11.97, 48.61], [-0.8, 9.22, 48.62], [-11.94, 8.16, 47.28], [-2.9, 9.37, 47.32], [-11.27, 9.99, 45.82], [-2.27, 11.2, 45.83], [-0.31, 10.59, 44.44], [-1.61, 6.94, 44.44], [-4.83, 9.98, 42.97], [-0.96, 8.77, 42.97], [-11.94, 8.16, 41.57], [-2.9, 9.38, 41.57], [-11.29, 9.98, 40.11], [-2.25, 11.2, 40.11], [-0.31, 10.59, 38.71], [-1.61, 6.94, 38.71], [-4.83, 9.98, 37.24], [-0.96, 8.77, 37.24], [-11.93, 8.1, 35.87], [-2.92, 9.42, 35.9], [-3.39, 7.59, 34.39], [-12.47, 6.32, 34.27], [-0.46, 10.67, 33.47], [-1.44, 7.17, 32.87], [-4.73, 9.58, 31.31], [-0.7, 9.25, 31.57], [-2.61, 9.71, 30.11], [-8.11, 0.88, 50.43], [-7.58, 2.23, 48.61], [-8.55, 11.66, 48.62], [-6.77, 10.6, 47.28], [-10.65, 11.81, 47.32], [-6.1, 0.25, 45.82], [-10.02, 1.46, 45.83], [-8.06, 0.85, 44.44], [-9.35, 9.38, 44.44], [-12.58, 0.24, 42.97], [-8.71, 11.2, 42.97], [-6.77, 10.59, 41.57], [-10.65, 11.81, 41.57], [-6.13, 0.24, 40.11], [-10.0, 1.46, 40.11], [-8.06, 0.85, 38.71], [-9.35, 9.38, 38.71], [-12.58, 0.24, 37.24], [-8.71, 11.2, 37.24], [-6.76, 10.6, 35.81], [-10.63, 11.84, 35.88], [-11.26, 9.96, 34.5], [-7.38, 8.74, 34.36], [-8.25, 0.73, 32.9], [-9.38, 9.33, 33.0], [-12.3, 12.17, 31.98], [-9.24, 11.11, 31.36], [-11.64, 10.43, 30.41], [-5.53, 8.18, 50.43], [-5.0, 9.54, 48.61], [-5.97, 6.79, 48.62], [-4.19, 5.73, 47.28], [-8.06, 6.94, 47.32], [-3.52, 7.55, 45.82], [-7.44, 8.77, 45.83], [-5.48, 8.16, 44.44], [-6.77, 4.5, 44.44], [-10.0, 7.55, 42.97], [-6.13, 6.33, 42.97], [-4.19, 5.72, 41.57], [-8.06, 6.94, 41.57], [-3.54, 7.55, 40.11], [-7.42, 8.77, 40.11], [-5.48, 8.16, 38.71], [-6.77, 4.5, 38.71], [-10.0, 7.55, 37.24], [-6.13, 6.33, 37.24], [-4.14, 5.76, 35.86], [-8.07, 6.95, 35.86], [-8.8, 5.17, 34.37], [-4.78, 3.84, 34.53], [-5.36, 8.07, 33.08], [-6.74, 4.47, 33.24], [-9.77, 7.52, 31.4], [-5.75, 6.07, 31.72], [-7.59, 6.86, 30.41]], "largest_force_eV_per_A": 0.212}, "notes_on_the_results": {"warnings": ["r²SCAN all but closes InAs's gap, so its edges are less sure.", "Alone, the slab of AlAs has states deep in its gap, as a face that isn't fully reconstructed does. Its bare levels, the dipole and the work may therefore be far from a real surface's, and so may the line-up where the crystals hardly bond.", "The joined cell has rearranged, moving an atom of In in InAs by 1.2 Å and an atom of As in AlAs by 1.7 Å, and another search could end elsewhere."]}, "run_times": ["structure search with the learned potential PET-MAD and D3 (272 atoms): 634 s on 16 vCPUs (AMD EPYC).", "r²SCAN+rVV10 potentials and edges of a bulk crystal in our DFT code, 2 runs (2 atoms): 4 s each on 16 vCPUs (AMD EPYC).", "HSE06 band edges of a bulk crystal in our DFT code, 2 runs (2 atoms): 6 s each on 16 vCPUs (AMD EPYC).", "r²SCAN+rVV10 relaxation of a slab in our DFT code, 5 runs (132 to 272 atoms): 125 to 3,186 s each on 16 vCPUs (AMD EPYC).", "r²SCAN+rVV10 single point of a slab in our DFT code, 5 runs (132 to 272 atoms): 75 to 367 s each on 16 vCPUs (AMD EPYC)."]}